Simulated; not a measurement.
{"title": "Ordered monolayers of R–PO(OH)₂ (R = octyl) on bare Ag(111)", "method": "Plane-wave PAW DFT in VASP 6.6.1, at 0 K with no vibrations. rev-vdW-DF2 relaxed the structures, and r²SCAN+rVV10, optB88-vdW and BEEF-vdW are single points on those. The three vdW-DFs use VASP's recommended PAW datasets at 500 eV, and r²SCAN+rVV10 harder ones at 600 eV. The single points have real-space projectors, a dipole correction and on a metal a finer mesh of k-points than the relaxations. Smearing is Gaussian, of 0.15 eV on a metal and otherwise 0.03, and energies are extrapolated to none. At each density, rigid molecules with extended chains were packed from random starts, the learned potential PET-MAD-S with D3 relaxed and varied the best of those, and DFT relaxed the lowest few. The free molecule is the lowest of up to four conformers, with its chain extended. A second search on the potential began from the lowest arrangements of the heads and their protons that it had found with ethyl tails.", "known_errors": "This kind of calculation missed our marks against measured monolayers, each of which was compared at its measured density, or else at the one with the lowest energy per molecule. For 33 layers the change of work function was off by 0.5 to 0.6 eV (69 to 87%, by the functional), mostly too negative, which is about as poor as guessing one value. Only 8 of those were measured from a clean face, and there rev-vdW-DF2 was off by 0.4 eV (56%). The tilts of 22 were off by 23° (109%), mostly too large. The thicknesses of 13 were off by 18%, and the densities of 18 by 19%, both mostly too small. The energies are unchecked. A second, harder search of 55 random layers found a packing over 0.1 eV lower for 3 of them, by up to 0.3 eV (16%). It moved their changes of work function, which depend strongly on the packing, by about 0.14 eV (12%) on average, and by up to 1.6 eV. Finer k-points moved 16 layers' energies by at most 0.02 eV (0.3% on average). The layer is a perfect crystal with at most three molecules in its cell, on a flat face. So small a cell can space the heads unevenly, which overstates a layer's crowding. A real layer has disordered chains, domains and pinholes, and may rebuild the face, as thiolates do on Cu, Ag and Au by binding adatoms. The search started from the stated form of the head, with acidic protons free to move, so another form may be lower. No barrier to forming the layer, or to its falling apart, was calculated. The energies leave out the entropy that a gas loses on binding, and any solvent, so they don't by themselves say which density forms. ", "face": {"name": "bare Ag(111)", "made": "The slab was cut from the bulk crystal, with 4 atomic layers. The lowest 2 are held at the bulk's places. It keeps the lattice constants of r²SCAN+rVV10, and was relaxed again in each layer's own cell."}, "molecule": {"formula": "C₈H₁₉O₃P", "smiles": "OP(=O)(O)CCCCCCCC", "R": "octyl"}, "equation": "R–PO(OH)₂ → RPO₃H* + ½ H₂", "notation": "* marks what is on the face, and a negative energy is downhill from the clean face and the gas. A tilt is from the face's normal, and the thickness runs from the clean face's highest atom to each molecule's highest, both other than H, and is averaged over the cell's molecules. The change of work function is that of the vacuum level over the face, against that under the slab.", "layers": [{"molecules_per_nm²": 4.63, "area_per_molecule_Å²": 21.6, "molecules_in_the_cell": 1, "k_points": "10×10", "energy_of_the_equation_per_molecule_eV": {"rev-vdW-DF2": -1.62, "r²SCAN+rVV10": -1.94, "optB88-vdW": -2.06, "BEEF-vdW": -1.07}, "energy_per_area_in_rev-vdW-DF2_eV_per_nm²": -7.5, "change_of_work_function_eV": {"rev-vdW-DF2": -0.81, "r²SCAN+rVV10": -0.72, "optB88-vdW": -0.81, "BEEF-vdW": -0.57}, "work_function_of_the_clean_slab_eV": {"rev-vdW-DF2": 4.77, "r²SCAN+rVV10": 4.53, "optB88-vdW": 4.8, "BEEF-vdW": 4.65}, "tilt_of_each_tail_degrees": [38], "thickness_Å": 11.3, "gauche_bonds_within_the_cell's_tails": 0, "each_molecule's_bonds_to_the_face_Å": ["O–Ag 2.20, O–Ag 2.29"], "packings_relaxed_with_the_potential": 218, "DFT's_other_packings_above_it_eV_per_molecule": [0.0, 0.03]}, {"molecules_per_nm²": 3.97, "area_per_molecule_Å²": 25.2, "molecules_in_the_cell": 2, "k_points": "4×9", "energy_of_the_equation_per_molecule_eV": {"rev-vdW-DF2": -1.7, "r²SCAN+rVV10": -2.0, "optB88-vdW": -2.12, "BEEF-vdW": -1.23}, "energy_per_area_in_rev-vdW-DF2_eV_per_nm²": -6.8, "change_of_work_function_eV": {"rev-vdW-DF2": -0.55, "r²SCAN+rVV10": -0.5, "optB88-vdW": -0.52, "BEEF-vdW": -0.36}, "work_function_of_the_clean_slab_eV": {"rev-vdW-DF2": 4.8, "r²SCAN+rVV10": 4.55, "optB88-vdW": 4.81, "BEEF-vdW": 4.67}, "tilt_of_each_tail_degrees": [44, 46], "thickness_Å": 10.3, "gauche_bonds_within_the_cell's_tails": 0, "each_molecule's_bonds_to_the_face_Å": ["O–Ag 2.33, O–Ag 2.36", "O–Ag 2.33, O–Ag 2.38, O–Ag 2.43, O–Ag 2.45"], "packings_relaxed_with_the_potential": 240, "DFT's_other_packings_above_it_eV_per_molecule": [0.06, 0.07, 0.07, 0.1]}, {"molecules_per_nm²": 3.47, "area_per_molecule_Å²": 28.8, "molecules_in_the_cell": 1, "k_points": "7×8", "energy_of_the_equation_per_molecule_eV": {"rev-vdW-DF2": -1.65, "r²SCAN+rVV10": -1.93, "optB88-vdW": -2.05, "BEEF-vdW": -1.21}, "energy_per_area_in_rev-vdW-DF2_eV_per_nm²": -5.7, "change_of_work_function_eV": {"rev-vdW-DF2": -0.61, "r²SCAN+rVV10": -0.57, "optB88-vdW": -0.58, "BEEF-vdW": -0.43}, "work_function_of_the_clean_slab_eV": {"rev-vdW-DF2": 4.81, "r²SCAN+rVV10": 4.56, "optB88-vdW": 4.82, "BEEF-vdW": 4.68}, "tilt_of_each_tail_degrees": [54], "thickness_Å": 9.3, "gauche_bonds_within_the_cell's_tails": 0, "each_molecule's_bonds_to_the_face_Å": ["O–Ag 2.33, O–Ag 2.35, O–Ag 2.53"], "packings_relaxed_with_the_potential": 236, "DFT's_other_packings_above_it_eV_per_molecule": [0.0, 0.14]}], "between_the_densities": {"molecules_per_nm²_with_the_lowest_energy_per_molecule": {"rev-vdW-DF2": 3.97, "r²SCAN+rVV10": 3.97, "optB88-vdW": 3.97, "BEEF-vdW": 3.97}, "one_density_is_within_0.05_eV_of_the_lowest_in_every_method": true, "energy_of_each_added_molecule_eV": {"from 3.47 to 3.97 per nm²": {"rev-vdW-DF2": -2.1, "r²SCAN+rVV10": -2.5, "optB88-vdW": -2.6, "BEEF-vdW": -1.4}, "from 3.97 to 4.63 per nm²": {"rev-vdW-DF2": -1.1, "r²SCAN+rVV10": -1.6, "optB88-vdW": -1.7, "BEEF-vdW": -0.1}}, "note": "An added molecule's energy is a small difference between two layers, which magnifies their errors several times."}, "structure_of_one_layer": {"molecules_per_nm²": 4.63, "cell_Å": [[-4.324, 2.496, 0.0], [0.0, -4.993, 0.0], [0.0, 0.0, 42.0]], "atoms_Å": ["Ag -1.44 -0.83 1.00 held", "Ag 0.00 -1.66 3.35 held", "Ag -2.88 0.00 5.73", "Ag -1.43 -0.83 8.09", "Ag -2.88 1.66 1.00 held", "Ag -1.44 0.83 3.35 held", "Ag -0.00 -0.00 5.74", "Ag -2.89 1.68 8.08", "Ag 0.00 -3.33 1.00 held", "Ag -2.88 -1.66 3.35 held", "Ag -1.45 -2.49 5.73", "Ag -0.01 -3.34 8.03", "O -2.77 1.49 10.37", "P -3.14 0.10 10.86", "O -4.33 -0.58 10.21", "O -1.85 -0.87 10.66", "C -3.47 0.17 12.64", "C -3.81 -1.19 13.26", "C -4.42 -1.04 14.66", "C -4.76 -2.38 15.32", "C -5.42 -2.21 16.69", "C -5.75 -3.54 17.38", "C -6.42 -3.36 18.74", "C -6.73 -4.69 19.43", "H -2.09 -1.85 10.67", "H -4.33 0.86 12.73", "H -2.62 0.66 13.14", "H -2.89 -1.81 13.32", "H -4.50 -1.72 12.60", "H -5.35 -0.44 14.58", "H -3.74 -0.47 15.31", "H -3.84 -2.98 15.43", "H -5.43 -2.96 14.66", "H -4.76 -1.61 17.35", "H -6.35 -1.62 16.58", "H -6.41 -4.14 16.72", "H -4.83 -4.13 17.49", "H -7.35 -2.78 18.62", "H -5.76 -2.75 19.39", "H -7.21 -4.54 20.41", "H -5.80 -5.27 19.60", "H -7.39 -5.31 18.81"]}, "run_times": ["rev-vdW-DF2 relaxation of a molecule in VASP, with the learned potential PET-MAD-S choosing the steps, 4 runs (31 atoms): 406 to 775 s each on 32 vCPUs (AMD EPYC).", "single points of a molecule in VASP, in rev-vdW-DF2, optB88-vdW, BEEF-vdW (31 atoms): 419 s on 32 vCPUs (AMD EPYC).", "single points of a molecule in VASP, in r²SCAN+rVV10 (31 atoms): 472 s on 32 vCPUs (AMD EPYC).", "rev-vdW-DF2 relaxation of a molecule in VASP, with the learned potential PET-MAD-S choosing the steps (2 atoms): 160 s on 8 vCPUs (AMD EPYC).", "single points of a molecule in VASP, in rev-vdW-DF2, optB88-vdW, BEEF-vdW (2 atoms): 206 s on 8 vCPUs (AMD EPYC).", "single points of a molecule in VASP, in r²SCAN+rVV10 (2 atoms): 183 s on 8 vCPUs (AMD EPYC).", "search over packings with the learned potential PET-MAD-S and D3, 12 runs (24 to 46 atoms): 135 to 307 s each on 16 vCPUs (AMD EPYC, Intel Xeon).", "rev-vdW-DF2 relaxation in VASP, with the learned potential PET-MAD-S choosing the steps, 12 runs (12 to 46 atoms): 365 to 2,552 s each on 16 vCPUs (AMD EPYC, Intel Xeon).", "single points in VASP, in rev-vdW-DF2, optB88-vdW, BEEF-vdW, 5 runs (12 to 46 atoms): 939 to 2,211 s each on 16 vCPUs (AMD EPYC).", "single points in VASP, in r²SCAN+rVV10, 6 runs (12 to 88 atoms): 882 to 5,258 s each on 32 vCPUs (AMD EPYC, Intel Xeon).", "single points in VASP, in rev-vdW-DF2, with spin, 2 runs (42 to 46 atoms): 596 to 729 s each on 16 vCPUs (AMD EPYC).", "search over packings with the learned potential PET-MAD-S and D3, 6 runs (52 to 88 atoms): 248 to 477 s each on 32 vCPUs (AMD EPYC, Intel Xeon).", "rev-vdW-DF2 relaxation in VASP, with the learned potential PET-MAD-S choosing the steps, 5 runs (88 atoms): 1,037 to 3,602 s each on 32 vCPUs (AMD EPYC, Intel Xeon).", "single points in VASP, in rev-vdW-DF2, optB88-vdW, BEEF-vdW (88 atoms): 2,006 s on 32 vCPUs (AMD EPYC).", "single points in VASP, in rev-vdW-DF2, with spin (88 atoms): 654 s on 32 vCPUs (AMD EPYC)."]}